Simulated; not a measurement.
{"reaction": "Pt(CH3)2(CO) + CH3CH2I → Pt(C2H5)(CH3)2I(CO)", "what": "Oxidative addition in the gas: the metal inserts into the C–I bond of CH3CH2I.", "about": "One reaction of two uncharged molecules in the gas. The first is a precursor for atomic layer or chemical vapour deposition, a fragment of one or the product of its earlier exchanges, and the other a co-reactant, etchant, by-product or radical that it may meet. Such reactions run where doses overlap, and are only analogues of those on a surface. The reaction was listed by rule, so the same pair may react faster in another way, and its molecules may never have been made. Each is taken as a monomer, though some, such as BH3 and many of Al's, dimerise. Formulas show which atoms are joined, and no multiple bonds.", "method": {"program": "PySCF 2.15.1, in Gaussian basis sets with density fitting. Elements beyond Kr have scalar-relativistic core potentials, and lighter ones no relativity.", "search": "The learned potential OrbMol-v2 searched each molecule's shapes, conformers and spins. It sought the path from random guesses with the bonds half made, and by drawing the free molecules together, and followed each saddle down on both sides. Isomers of one complex are taken to interconvert freely.", "structures": "The lowest few forms of each molecule and the lowest path's saddles were relaxed in ωB97X-D3(BJ), in def2-TZVP with def2-SVP on C and H. So were that path's intermediates, and the reactants' complex and the deepest one where the potential binds them by over 34 kJ/mol, in one whole spin. That functional also gave the harmonic vibrations (by finite differences), the dipoles, the Mayer bond orders and the Hirshfeld charges, whose free atoms are spherical, spin-restricted Hartree–Fock ones.", "energies": "Single points on those structures in def2-TZVPD, with no counterpoise correction. ωB97M-V is the main method, and each molecule has the spin that is lowest in it. Open shells are unrestricted, and so is a singlet saddle, pair's complex or molecule with a partly filled d shell, where ωB97X-D3(BJ) finds that lower. Those states were tested for stability only in that functional, from which the others start. The d⁰ molecules of Cr, Ru and Os were tested too, unless a doubt says otherwise, but are taken as open shells only where all four functionals prefer that by 8 kJ/mol or more, since exact exchange favours it. Other singlet molecules are restricted and untested. r²SCAN has no exact exchange, and usually puts barriers too low. Spin–orbit coupling is left out, but for the levels of free O, OH and halogen atoms, which are from separate first-order PBE0 runs in our DFT code.", "CCSD(T)": "On restricted Hartree–Fock orbitals with a frozen core, in def2-TZVPP, plus MP2's change on going to def2-QZVPP. It isn't extrapolated to a complete basis. Transition metals' outer s and p shells, and the d shells of Ga to Br and In to I, are correlated in these valence bases with no counterpoise correction, which overbinds their saddles and complexes (by up to 26 kJ/mol, or 39%, in a few tests in MP2).", "thermal_terms": "Ideal gases at 1 bar, of rigid rotors with unscaled harmonic vibrations, each in one conformer. The entropy of modes under about 100 cm⁻¹ is damped by Grimme's formula. All the methods share these terms.", "rates": "Transition-state theory from the free reactants over each saddle, with Eckart's tunnelling. That is in series with their meeting, as hard spheres 5 Å across, and with the products' parting, by detailed balance with such a meeting (or for a single product, with its falling apart at kT/h). They're forward rates, in the limit of high pressure, with any complex in a steady state. An error of 10 kJ/mol changes one eightfold at 300 °C. The shared entropies' error can be tenfold too, and isn't in the spread."}, "known_errors": ["Against measurements on small molecules, ωB97M-V missed three of our five marks. Its reaction enthalpies are off by 7 kJ/mol on average (8%) in 27 cases with no transition metal, which passed, and by 20 (24%) in 14 with one, which missed. Its 16 rates of abstraction are off threefold on average, which passed. Its 12 other rates are off twentyfold, and their changes between like cases by 106%, which missed. The worst are its only two of transition metals: Ti(NMe2)4 with NH3 is ten million times too slow, for no known reason, and Fe(CO)4 with H2, which changes spin, 20,000 times too fast. Its 20 activation energies are off by 7 kJ/mol (42%), which missed. In that order CCSD(T), which lacks that Ti case, is off by 6%, 16%, elevenfold, eightfold and 21%. Four more cases have no calculated rate. Nearly all the rates are of silanes and germanes, and none is of Mo, W, Ru, Rh or Ir, nor of an exchange between centres, a silylation, an addition to an oxo or a transfer of O.", "In 47 random cases with a rate, most of them small, a separate search from other random starts gave one over ten times higher in 1 (2%), by 300,000 times, and over ten times lower in 2.", "DFT refines only the potential's lowest saddle for a stage, unless that fails. "], "molecules": {"Pt(CH3)2(CO)": {"spin": "singlet", "charges_e": ["Pt +0.26"], "dipole_D": 0.63, "symmetry_number": 1}, "CH3CH2I": {"spin": "singlet", "reacting_bonds": ["C–I 2.13 Å, order 1.03"], "charges_e": ["C -0.08"], "dipole_D": 1.91, "symmetry_number": 1}, "Pt(C2H5)(CH3)2I(CO)": {"spin": "singlet", "reacting_bonds": ["Pt–C 2.06 Å, order 0.85", "Pt–I 2.64 Å, order 0.71"], "charges_e": ["Pt +0.43"], "dipole_D": 4.83, "symmetry_number": 1}}, "the_parted_bond_in_the_product": "C–I 4.23 Å, order 0.05", "reaction_enthalpy_at_298_K_kJ_mol": {"ωB97M-V": -77.7, "PW6B95-D3(BJ)": -71.7, "PBE0-D3(BJ)": -79.2, "r²SCAN-D4": -88.4, "CCSD(T)": -92.2, "range": "20.5 kJ/mol, 25% of their mean size", "signs": "agree"}, "of_which_zero_point_kJ_mol": 7.7, "reaction_entropy_at_298_K_J_mol_K": -180.9, "ωB97M-V_reaction_free_energy_at_1_bar_kJ_mol": {"100 °C": -9.7, "200 °C": 8.8, "300 °C": 27.3, "400 °C": 45.5}, "paths": [{"whole_spin": "singlet", "tries": 128, "path": "The lowest found. A lower one may exist.", "stages": [{"saddle_between": "the reactants' complex and the product, by descents on the potential, whose saddle is like this one", "imaginary_mode_cm-1": "294i", "enthalpy_over_the_free_reactants_at_298_K_kJ_mol": {"ωB97M-V": 35.1, "PW6B95-D3(BJ)": 32.6, "PBE0-D3(BJ)": 27.6, "r²SCAN-D4": 20.5, "CCSD(T)": 21.2, "range": "14.6 kJ/mol, 53% of their mean size", "signs": "agree"}, "of_which_zero_point_kJ_mol": 2.0, "entropy_at_298_K_J_mol_K": -183.8, "parting": ["C–I 2.50 Å, order 0.62"], "forming": ["Pt–C 2.41 Å, order 0.38", "Pt–I 2.63 Å, order 0.52"], "charge_on_the_first_reactants_atoms_e": -0.07, "structure_Å": "Pt 0.00 0.00 0.00; C 1.74 -0.33 1.08; H 2.01 -1.39 0.96; H 1.63 -0.12 2.16; H 2.56 0.29 0.69; C 1.28 -0.01 -1.64; H 0.73 0.10 -2.59; H 2.02 0.81 -1.57; H 1.84 -0.95 -1.68; C -1.05 -0.10 1.63; O -1.64 -0.18 2.60; C -2.32 2.51 -0.39; H -2.42 2.20 0.66; H -3.27 2.31 -0.90; H -2.13 3.59 -0.40; C -1.15 1.83 -1.06; H -0.19 2.13 -0.62; H -1.09 1.96 -2.14; I -2.09 -0.44 -1.54"}], "lowest_complexes_found": [{"what": "the reactants' complex", "enthalpy_over_the_free_reactants_at_298_K_kJ_mol": {"ωB97M-V": -78.1, "PW6B95-D3(BJ)": -74.8, "PBE0-D3(BJ)": -79.7, "r²SCAN-D4": -74.8, "range": "4.9 kJ/mol, 6% of their mean size", "signs": "agree"}, "entropy_at_298_K_J_mol_K": -174.6, "parting": ["C–I 2.13 Å, order 1.01"], "forming": ["Pt–C 3.66 Å, order 0.00", "Pt–I 2.68 Å, order 0.40"], "charge_on_the_first_reactants_atoms_e": -0.22}]}], "rates": {"°C": [100, 200, 300, 400], "log10_rate_constant_cm3_per_molecule_and_s": {"ωB97M-V": [-21.0, -19.8, -19.0, -18.4], "PW6B95-D3(BJ)": [-20.6, -19.5, -18.8, -18.2], "PBE0-D3(BJ)": [-19.9, -19.0, -18.3, -17.9], "r²SCAN-D4": [-18.9, -18.2, -17.7, -17.3], "CCSD(T)": [-19.0, -18.3, -17.8, -17.4], "range": [2.1, 1.6, 1.3, 1.1]}, "ωB97M-V_log10_chance_per_collision": [-11.3, -10.2, -9.5, -8.9], "ωB97M-V_limited_at_300_°C_by": "a saddle", "ωB97M-V_tunnelling_factor_at_the_highest_saddle": [1.1, 1.0, 1.0, 1.0]}, "doubts": ["A single product has to lose its energy in collisions, so at a reactor's low pressure the rate can be far lower, or the product may fall apart in another way.", "Only side-on paths were sought, and none by attack on the carbon's back or by radicals.", "Some of these results are doubtful; see the notes after them."], "notes_on_the_results": {"doubts": ["The product's values are for its lowest isomer, whose new ligands are 128° apart. The path may end in a higher isomer that has them side by side, and no way between the two was sought."]}, "run_times": ["search over shapes, conformers and spins, with the learned potential OrbMol-v2, 3 runs (8 to 19 atoms): 19 to 139 s each on 4 vCPUs (AMD EPYC).", "ωB97X-D3(BJ) relaxations and vibrations, and single points in four functionals, in PySCF, 2 runs (11 to 19 atoms): 239 to 2,292 s each on 8 vCPUs (AMD EPYC, Intel Xeon).", "ωB97X-D3(BJ) relaxations and vibrations, and single points in four functionals, in PySCF (8 atoms): 100 s on 4 vCPUs (AMD EPYC).", "search for a reaction's path, with the learned potential OrbMol-v2, 2 runs (19 atoms): 572 to 663 s each on 16 vCPUs (AMD EPYC).", "ωB97X-D3(BJ) saddle search and vibrations, and single points in four functionals, in PySCF (19 atoms): 1,308 s on 8 vCPUs (AMD EPYC).", "ωB97X-D3(BJ) relaxation of a complex, its vibrations, and single points in four functionals, in PySCF (19 atoms): 1,910 s on 8 vCPUs (AMD EPYC).", "CCSD(T) in a triple-zeta basis, and MP2 in that and a quadruple-zeta one, in PySCF, 2 runs (19 atoms): 7,945 to 9,991 s each on 32 vCPUs (AMD EPYC, Intel Xeon).", "CCSD(T) in a triple-zeta basis, and MP2 in that and a quadruple-zeta one, in PySCF (11 atoms): 671 s on 16 vCPUs (AMD EPYC).", "CCSD(T) in a triple-zeta basis, and MP2 in that and a quadruple-zeta one, in PySCF (8 atoms): 102 s on 8 vCPUs (AMD EPYC).", "ωB97X-D3(BJ) relaxations and vibrations, and single points in four functionals, in PySCF (19 atoms): 1,348 s on 16 vCPUs (AMD EPYC)."]}